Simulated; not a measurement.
{"formula": "ZrNb2Ru5B2", "space_group": "Cmmm", "property": "orbital make-up of the electronic states", "method": {"name": "r²SCAN, with Löwdin's projections of the states", "program": "our DFT code", "known_error": "In our tests on 61 crystals, our DFT code and VASP agreed within 0.05 eV on a centre and 1 point on a share nine times in ten, but another choice of orbitals often changes a share by 10 to 60% of itself, and typically moves a centre by 0.1 eV, or by 0.3 for an early metal's d and 0.7 for a metal's p."}, "notes": ["Our DFT code projects the states on free atoms' orbitals, made orthogonal by Löwdin's method, and our own script averages over energy, so counts and shares are approximate.", "A shell's centre is the mean energy of the middle 80% of its filled states, over all its element's atoms, and its marks are the means around their 10% and 90% points. Its count includes its share of the bonds, so a formally empty shell has one too.", "Energies are from the Fermi level, and states are counted down to −12 eV, or −17 for Zr 4d, Nb 4d and B 2p. A shell may have gaps between its marks, so its centre is a mean and needn't be a level. Weight in a distant band can pull a mark far out, and the centre too.", "Densities of states are of both spins, and are converged to about 5%, except beside narrow peaks and in dips. Those at the Fermi level are averaged over about 0.1 eV, so beside a steep edge they take in its tail.", "The rest of the states lies in shells that aren't named, such as most elements' outer s, or in no orbital, as between the atoms. Most metals' empty p shells aren't projected on, so their neighbours' counts and shares take in part of that weight."], "structure": {"cell": {"a": 13.305, "b": 13.334, "c": 3.054}, "sites": [["Zr", "4i", 0, 0.1757, 0], ["Nb", "4e", 0.25, 0.25, 0], ["Nb", "4g", 0.3244, 0, 0], ["Ru", "2c", 0.5, 0, 0.5], ["Ru", "2d", 0, 0, 0.5], ["Ru", "8q", 0.1065, 0.3264, 0.5], ["Ru", "8q", 0.1791, 0.1042, 0.5], ["B", "4g", 0.1218, 0, 0], ["B", "4i", 0, 0.3789, 0]], "relaxed_in": "r²SCAN", "starting_structure": "a guess, made by putting other elements into another crystal's structure, and relaxing or resizing it with learned potentials"}, "values": {"filled_shells": {"Zr 4d": {"electrons_per_atom": 2.8, "centre_eV": -2.78, "lower_mark_eV": -5.5, "upper_mark_eV": -0.8}, "Nb 4d": {"electrons_per_atom": 4.0, "centre_eV": -3.01, "lower_mark_eV": -5.2, "upper_mark_eV": -0.9}, "Ru 4d": {"electrons_per_atom": 7.2, "centre_eV": -3.04, "lower_mark_eV": -5.5, "upper_mark_eV": -1.1}, "B 2p": {"electrons_per_atom": 2.4, "centre_eV": -4.4, "lower_mark_eV": -6.2, "upper_mark_eV": -1.4}}, "states_at_the_fermi_level_per_eV_per_atom": 0.24, "mean_states_per_eV_per_atom_in_ranges_from_the_fermi_level": {"−1.5 to 0 eV": 0.67, "−0.3 to 0 eV": 0.26, "0 to 0.3 eV": 0.22, "0 to 1.5 eV": 0.63}, "shares_at_the_fermi_level_percent": {"Ru 4d": 41, "Nb 4d": 28, "Zr 4d": 9, "B 2p": 8, "the rest": 14}, "states_at_the_fermi_level_per_eV_per_atom_of_its_element": {"Zr 4d": 0.21, "Nb 4d": 0.33, "Ru 4d": 0.19, "B 2p": 0.093}}, "ground_state": {"method": "r²SCAN", "program": "our DFT code", "energy_above_hull_meV_per_atom": 0, "magnetic_order": "none"}, "notes_on_the_results": {"notes": ["Within 1.5 eV of the Fermi level the density of states, per eV and atom and averaged over about 0.1 eV, is highest (1.23) at +1.25 eV. Within 1.5 eV of the Fermi level it is lowest (0.12) at +0.40 eV."]}, "run_times": {"this_property": ["Our DFT code, r²SCAN single point with density of states (20 atoms, 192 k-points, 1,029-point k-mesh for the density of states): 76 s on 16 vCPUs (Intel Xeon)."]}}